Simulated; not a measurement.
{"material": "epitaxial Y₂O₃ on Si(111)", "what": "A dielectric film's permittivity, and the inverse capacitance of its ideal interface, calculated in r²SCAN+rVV10", "check_against_measurements": "Neither the interface capacitance nor the permittivity was checked against measurements on such a channel. On six capacitors the same method's interface capacitance failed its check, doing worse than guessing. So it is only this model interface's, and shouldn't be taken for a real device's.", "starting_cell": "A slab has 20 Å of the channel, at r²SCAN's lattice from VASP, under 13 Å of the insulator, in a cell of 205 Å² with vacuum on both sides. Hydrogen closes the channel's back, and one of its deep planes is held. The film's crystal is of the Ia-3 type, strained in the plane by +2.8%. The film is neutral, with half a layer of O on each face. Eight more O atoms at the interface take just the electrons of the channel's cut bonds. The learned potential PET-MAD annealed each such interface from 1800 K at 12 random shifts, and its lowest went on to r²SCAN. r²SCAN in our DFT code (PAW, 500 eV) relaxed 11 slabs, to 0.04 eV/Å. Of those, 10 had under 0.3 eV of gap on the k-mesh, and so were put aside. The lowest sound one is kept. The runs that made it aren't among those below.", "relaxation": "r²SCAN+rVV10 in our DFT code relaxed that cell again, to 0.01 eV/Å, on r²SCAN's lattice, at which it leaves the channel in slight tension (about 0.6% in Ge), with no spin and with only its lowest 3 Å held. No atom moved more than 0.18 Å. It wasn't searched for unstable modes.", "warnings": ["The channel is only about 2 to 3 nm thick, so it is a quantum well and not a wafer's inversion layer. The inverse capacitance includes the carriers' depth in it, and so depends on its thickness, on their sign and density, and on whether the interface holds them. In many such cells they spread through the whole well.", "The k-mesh is too coarse to resolve the subbands away from Γ, or any other valleys, and there is no spin–orbit coupling. Neither effect was tested."], "definitions": "The permittivity is along the film's normal. For a film of thickness t, 1/C per area is t/(ε ε₀) plus this one interface's inverse capacitance, and a capacitor's other interface adds its own. t counts from an arbitrary plane between the two sides, at the height 28.50 Å in the structure below, and each Å by which that plane is moved into the film adds 11.29/ε m²/F. A negative value only means that the film acts thinner than t. The added oxide thickness is the same quantity in Å of SiO₂. The channel's quantum capacitance is left out, and is a further term in series, which can be far larger.", "with_relaxed_ions": {"method": "r²SCAN+rVV10, on 2×2 k-points with 0.026 eV of Fermi–Dirac smearing. A charged sheet over the film draws in 3×10¹² holes per cm², and the values come from a straight line through the potential's change in the film. The ions relax in its field, at 0 K, with the film free along its normal and in shear but clamped in its plane. Constant forces cancel those that the first relaxation left.", "program": "Our DFT code (PAW, 500 eV)", "known_error": "The inverse capacitance depends on the model by several m²/F. Two of CaF₂ on Si(111), with 20 and 30 Å of Si, differ by 3.2. Four of SiO₂ on Si(001), with different bonding, were nearly 5 apart in a trial, which missed our bar of 2.9. The permittivity's error is unknown here. In thicker, unstrained crystalline films on metals it was a median of 4% from measurements, but four of five above 30 were 18 to 110% too high.", "warnings": ["Some of these results are doubtful; see the notes after them."], "why_null": "The film is too thin or uneven for one permittivity, which varies by 7% in its middle. Only 0% of the carriers are at Γ, where the channel has its band edge, so many probably lie in states of the interface.", "errors_from_the_lines_bend_and_any_leak_alone": {"permittivity": 0.9, "inverse_capacitance_m2_per_F": 0.4}, "static_permittivity": null, "inverse_interface_capacitance_m2_per_F": null, "added_oxide_thickness_A": null, "notes_on_the_results": {"warnings": ["The gate stack's results may be inaccurate because the permittivity varies by 7.4% near the middle of the film. Use a thicker film of one material.", "Relaxing the ions changes the inverse capacitance by 15 m²/F. So large a step can come from a soft shift of the whole film, which depends on this cell's own bonding."]}}, "with_frozen_ions": {"method": "r²SCAN+rVV10, on 2×2 k-points with 0.026 eV of Fermi–Dirac smearing. A charged sheet over the film draws in 3×10¹² holes per cm², and the values come from a straight line through the potential's change in the film. The ions are frozen.", "program": "Our DFT code (PAW, 500 eV)", "known_error": "The inverse capacitance depends on the model by several m²/F. Two of CaF₂ on Si(111), with 20 and 30 Å of Si, differ by 3.2. Four of SiO₂ on Si(001), with different bonding, were nearly 5 apart in a trial, which missed our bar of 2.9. The permittivity's error is unknown here. In thicker, unstrained crystalline films on metals it was 5% too high on average.", "warnings": ["Some of these results are doubtful; see the notes after them."], "why_null": "Only 0% of the carriers are at Γ, where the channel has its band edge, so many probably lie in states of the interface.", "errors_from_the_lines_bend_and_any_leak_alone": {"permittivity": 0.1, "inverse_capacitance_m2_per_F": 0.5}, "electronic_permittivity": 3.79, "inverse_interface_capacitance_m2_per_F": null, "added_oxide_thickness_A": null, "notes_on_the_results": {"warnings": ["The gate stack's results may be inaccurate because the permittivity varies by 3.0% near the middle of the film. Use a thicker film of one material."]}}, "structure": {"about": "As relaxed above.", "cell_in_the_plane_A": [[15.386, 0.0], [7.693, 13.325]], "symbols": "Si Si Si Si Si Si Si Si Si Si Si Si Si Si Si Si Si Si Si Si Si Si Si Si Si Si Si Si Si Si Si Si Si Si Si Si Si Si Si Si Si Si Si Si Si Si Si Si Si Si Si Si Si Si Si Si H H H H Si Si Si Si Si Si Si Si Si Si Si Si Si Si Si Si Si Si Si Si Si Si Si Si Si Si Si Si Si Si Si Si Si Si Si Si Si Si Si Si Si Si Si Si Si Si Si Si Si Si Si Si Si Si Si Si H H H H Si Si Si Si Si Si Si Si Si Si Si Si Si Si Si Si Si Si Si Si Si Si Si Si Si Si Si Si Si Si Si Si Si Si Si Si Si Si Si Si Si Si Si Si Si Si Si Si Si Si Si Si Si Si Si Si H H H H Si Si Si Si Si Si Si Si Si Si Si Si Si Si Si Si Si Si Si Si Si Si Si Si Si Si Si Si Si Si Si Si Si Si Si Si Si Si Si Si Si Si Si Si Si Si Si Si Si Si Si Si Si Si Si Si H H H H O O O O O O O O O O O O Y Y Y Y Y Y Y Y Y Y Y Y Y Y Y Y O O O O O O O O O O O O O O O O O O O O O O O O Y Y Y Y Y Y Y Y Y Y Y Y Y Y Y Y O O O O O O O O O O O O O O O O O O O O O O O O Y Y Y Y Y Y Y Y Y Y Y Y Y Y Y Y O O O O O O O O O O O O O O O O O O O O O O O O Y Y Y Y Y Y Y Y Y Y Y Y Y Y Y Y O O O O O O O O O O O O O O O O O O O O", "positions_A": "16.45 2.59 27.81; 4.71 2.41 27.78; 10.41 12.50 26.39; 21.81 12.30 27.60; 4.60 4.59 26.83; 8.49 4.65 26.83; 6.54 1.36 26.78; 2.79 1.03 27.67; 4.60 4.62 24.46; 8.47 4.65 24.46; 6.53 1.32 24.43; 2.73 1.28 24.72; 0.84 0.23 23.72; 2.71 3.45 23.69; 4.58 0.22 23.71; 6.54 3.54 23.68; 0.78 0.21 21.36; 2.71 3.54 21.34; 4.63 0.20 21.36; 6.54 3.54 21.32; 16.18 2.42 20.55; 4.62 2.42 20.55; 10.40 12.43 20.55; 21.94 12.44 20.55; 16.17 2.43 18.20; 4.63 2.43 18.19; 10.40 12.43 18.20; 21.93 12.43 18.19; 4.63 4.65 17.40; 8.48 4.65 17.40; 6.55 1.32 17.41; 2.70 1.32 17.41; 4.63 4.65 15.05; 8.47 4.65 15.05; 6.55 1.32 15.05; 2.70 1.32 15.05; 0.78 0.21 14.27; 2.70 3.54 14.26; 4.63 0.21 14.27; 6.55 3.54 14.26; 0.78 0.21 11.91; 2.70 3.54 11.91; 4.63 0.21 11.91; 6.55 3.54 11.91; 16.17 2.43 11.13; 4.63 2.43 11.13; 10.40 12.42 11.13; 21.94 12.42 11.13; 16.17 2.43 8.78; 4.63 2.43 8.78; 10.40 12.42 8.78; 21.94 12.42 8.78; 4.63 4.65 8.02; 8.47 4.65 8.02; 6.55 1.32 8.02; 2.70 1.32 8.02; 4.63 4.65 6.53; 8.47 4.65 6.52; 6.55 1.32 6.53; 2.70 1.32 6.53; 20.01 9.04 27.51; 8.45 9.12 27.54; 6.53 5.77 27.54; 18.12 5.81 27.58; 8.40 11.33 26.77; 12.39 11.31 26.87; 10.39 8.01 26.75; 6.56 7.98 26.72; 8.42 11.30 24.42; 12.38 11.32 24.50; 10.40 8.00 24.41; 6.54 7.98 24.38; 4.62 6.83 23.65; 6.54 10.19 23.59; 8.48 6.86 23.66; 10.41 10.24 23.71; 4.62 6.86 21.30; 6.54 10.20 21.26; 8.47 6.87 21.31; 10.40 10.22 21.35; 20.00 9.08 20.52; 8.49 9.10 20.54; 6.55 5.76 20.53; 18.09 5.74 20.52; 20.00 9.09 18.17; 8.48 9.09 18.19; 6.55 5.76 18.18; 18.09 5.76 18.17; 8.47 11.32 17.41; 12.32 11.32 17.41; 10.40 7.98 17.40; 6.55 7.98 17.40; 8.47 11.31 15.06; 12.32 11.31 15.05; 10.40 7.98 15.05; 6.55 7.98 15.05; 4.63 6.87 14.26; 6.55 10.20 14.27; 8.47 6.87 14.26; 10.40 10.20 14.27; 4.63 6.87 11.91; 6.55 10.20 11.91; 8.47 6.87 11.91; 10.40 10.20 11.91; 20.01 9.09 11.13; 8.47 9.09 11.13; 6.55 5.76 11.13; 18.09 5.76 11.13; 20.01 9.09 8.77; 8.47 9.09 8.78; 6.55 5.76 8.77; 18.09 5.76 8.77; 8.47 11.31 8.02; 12.32 11.31 8.02; 10.40 7.98 8.02; 6.55 7.98 8.02; 8.47 11.31 6.53; 12.32 11.31 6.53; 10.40 7.98 6.52; 6.55 7.98 6.52; 8.39 2.46 27.70; 12.21 2.45 27.61; 18.10 12.41 27.52; 14.27 12.52 27.66; 12.35 4.67 26.83; 16.23 4.66 26.77; 13.92 1.12 26.72; 10.29 1.35 26.85; 12.34 4.66 24.47; 16.21 4.64 24.42; 14.25 1.30 24.41; 10.37 1.33 24.48; 8.46 0.21 23.68; 10.40 3.55 23.69; 12.30 0.22 23.67; 14.26 3.54 23.69; 8.47 0.21 21.32; 10.40 3.54 21.33; 12.30 0.21 21.31; 14.25 3.54 21.33; 8.47 2.43 20.55; 12.32 2.43 20.54; 18.08 12.43 20.52; 14.24 12.42 20.54; 8.47 2.43 18.19; 12.32 2.43 18.19; 18.09 12.42 18.17; 14.24 12.42 18.19; 12.32 4.65 17.40; 16.17 4.65 17.40; 14.25 1.32 17.40; 10.40 1.32 17.40; 12.32 4.65 15.04; 16.17 4.65 15.05; 14.24 1.32 15.05; 10.40 1.32 15.05; 8.47 0.21 14.26; 10.40 3.54 14.26; 12.32 0.21 14.27; 14.24 3.54 14.26; 8.47 0.21 11.91; 10.40 3.54 11.91; 12.32 0.21 11.91; 14.24 3.54 11.91; 8.47 2.43 11.13; 12.32 2.43 11.13; 18.09 12.43 11.13; 14.24 12.42 11.13; 8.47 2.43 8.77; 12.32 2.43 8.77; 18.09 12.42 8.77; 14.24 12.42 8.77; 12.32 4.65 8.02; 16.17 4.65 8.02; 14.24 1.32 8.02; 10.40 1.32 8.02; 12.32 4.65 6.52; 16.17 4.65 6.52; 14.24 1.32 6.53; 10.40 1.32 6.52; 12.32 9.07 27.59; 16.19 9.08 27.57; 14.32 5.74 27.64; 10.42 5.80 27.57; 16.13 11.32 26.81; 19.95 11.22 26.72; 18.09 7.98 26.72; 14.26 7.96 26.81; 16.15 11.31 24.44; 20.01 11.30 24.38; 18.09 7.98 24.38; 14.26 7.98 24.45; 12.33 6.88 23.67; 14.25 10.19 23.64; 16.16 6.85 23.65; 18.07 10.21 23.64; 12.33 6.87 21.32; 14.26 10.19 21.30; 16.17 6.87 21.30; 18.08 10.20 21.29; 12.32 9.10 20.54; 16.17 9.08 20.51; 14.24 5.75 20.53; 10.40 5.76 20.54; 12.32 9.09 18.19; 16.17 9.09 18.16; 14.24 5.76 18.18; 10.40 5.76 18.18; 16.16 11.31 17.39; 20.01 11.31 17.40; 18.09 7.98 17.38; 14.24 7.98 17.40; 16.17 11.31 15.04; 20.01 11.31 15.05; 18.09 7.98 15.03; 14.24 7.98 15.04; 12.32 6.87 14.26; 14.24 10.20 14.26; 16.16 6.87 14.26; 18.09 10.20 14.26; 12.32 6.87 11.91; 14.24 10.20 11.91; 16.16 6.87 11.91; 18.09 10.20 11.91; 12.32 9.09 11.13; 16.17 9.09 11.13; 14.24 5.76 11.12; 10.40 5.76 11.13; 12.32 9.09 8.77; 16.17 9.09 8.77; 14.24 5.76 8.77; 10.40 5.76 8.77; 16.17 11.31 8.02; 20.01 11.31 8.02; 18.09 7.98 8.02; 14.24 7.98 8.02; 16.17 11.31 6.52; 20.01 11.31 6.53; 18.09 7.98 6.52; 14.24 7.98 6.52; 4.74 4.86 40.24; 6.50 8.09 40.22; 18.19 8.00 40.22; 19.83 11.37 39.87; 16.38 4.58 39.89; 8.61 5.00 39.89; 2.58 1.64 39.73; 16.50 11.45 39.73; 10.34 7.83 39.71; 14.35 1.64 39.77; 10.62 1.27 39.80; 12.15 4.70 39.80; 12.60 0.16 39.49; 14.30 3.93 39.51; 10.21 3.53 39.52; 6.23 10.08 39.34; 16.60 6.77 39.34; 6.60 4.09 39.38; 0.81 0.45 39.23; 4.68 6.98 39.51; 8.67 0.26 39.27; 12.26 6.90 39.24; 18.13 10.00 39.22; 3.03 3.79 39.27; 8.27 7.15 39.23; 10.45 9.91 38.96; 14.64 10.50 38.99; 4.32 0.50 39.00; 10.35 12.20 38.87; 14.06 12.76 38.90; 12.70 9.27 38.88; 22.23 12.27 38.68; 8.19 2.45 38.73; 14.39 6.21 38.70; 8.29 9.49 38.48; 5.06 2.59 38.55; 16.09 8.85 38.49; 18.31 5.97 38.27; 6.44 5.94 38.25; 20.08 9.01 38.24; 12.32 0.42 37.36; 14.20 3.57 37.38; 10.56 3.62 37.39; 0.95 0.63 37.07; 8.76 0.06 37.11; 12.03 6.91 37.07; 17.96 10.55 36.92; 2.66 3.38 36.97; 8.82 7.02 36.92; 10.63 10.05 36.80; 14.43 10.60 36.83; 4.37 0.30 36.83; 10.15 12.31 36.47; 14.27 12.89 36.54; 12.72 9.05 36.48; 22.01 12.80 36.51; 8.77 2.38 36.57; 14.04 5.76 36.53; 4.71 2.61 36.36; 8.46 9.20 36.28; 12.37 2.53 36.41; 16.25 9.16 36.28; 16.00 2.75 36.25; 18.42 12.63 36.18; 10.39 5.56 36.21; 18.21 5.55 36.14; 6.87 6.08 36.12; 19.76 9.32 36.11; 18.04 7.82 35.78; 4.98 4.82 35.79; 6.41 8.30 35.76; 8.21 11.42 35.63; 6.77 1.71 35.73; 14.47 7.82 35.66; 20.39 11.49 35.58; 16.01 5.04 35.66; 8.41 4.40 35.59; 14.12 1.47 35.40; 10.55 1.57 35.35; 12.43 4.58 35.39; 14.21 12.47 34.39; 10.62 12.48 34.33; 12.38 9.35 34.34; 4.43 2.51 34.14; 16.34 9.51 34.05; 8.69 8.92 34.05; 16.52 2.61 34.10; 18.00 12.28 33.99; 10.23 6.06 34.03; 18.35 5.63 33.80; 6.72 6.09 33.76; 19.79 9.15 33.77; 17.89 7.92 33.52; 4.97 4.62 33.52; 6.58 8.39 33.48; 8.76 11.30 33.33; 6.39 1.30 33.55; 14.29 8.37 33.33; 20.07 11.42 33.34; 16.20 4.80 33.42; 12.35 11.44 33.17; 8.53 4.71 33.35; 2.77 1.21 33.36; 15.95 11.56 33.25; 10.69 8.21 33.32; 14.54 1.58 33.24; 10.43 1.13 33.18; 12.13 4.86 33.22; 12.56 0.37 32.77; 14.18 3.79 32.79; 10.38 3.43 32.74; 6.70 10.57 32.74; 15.96 6.95 32.82; 6.77 3.34 32.62; 0.76 0.15 32.71; 8.29 0.51 32.47; 12.57 6.97 32.71; 10.55 10.31 32.50; 14.18 10.43 32.43; 4.81 0.29 32.41; 4.69 4.94 31.25; 6.57 8.03 31.21; 18.23 8.10 31.24; 19.91 11.29 31.10; 16.42 4.78 31.22; 8.54 4.97 31.11; 2.72 1.80 31.31; 16.43 11.32 31.06; 10.31 7.93 31.13; 14.37 1.52 30.96; 10.53 1.28 30.92; 12.27 4.73 30.96; 12.49 0.31 30.49; 14.33 3.71 30.52; 10.44 3.57 30.49; 6.63 10.35 30.54; 16.20 6.99 30.59; 6.63 3.90 30.50; 0.82 0.35 30.48; 4.67 7.04 30.37; 8.74 0.14 30.33; 12.41 6.94 30.48; 18.18 10.22 30.23; 2.80 3.77 30.41; 8.53 6.99 30.23; 10.41 10.16 30.37; 14.24 10.27 30.32; 4.54 0.27 30.30; 8.61 11.42 30.83; 12.23 11.42 30.67; 14.31 8.14 30.94; 21.83 12.42 29.27; 8.33 2.47 29.40; 14.38 5.79 29.32; 8.44 9.09 29.22; 5.05 2.53 29.47; 16.31 9.09 29.24; 18.19 5.94 29.26; 6.53 5.90 29.23; 20.05 9.07 29.20; 18.18 12.38 29.19; 10.37 5.85 29.23; 15.12 1.66 27.72; 12.35 2.48 29.27; 14.38 12.73 29.35; 12.25 8.99 29.26; 16.36 2.93 29.41; 2.65 0.24 29.19"}, "run_times": ["r²SCAN+rVV10 relaxation of the stack in our DFT code (408 atoms): 897 s on 60 vCPUs (Intel Xeon).", "r²SCAN+rVV10 gating of the stack with frozen ions in our DFT code (408 atoms): 1,006 s on 60 vCPUs (Intel Xeon).", "r²SCAN+rVV10 gating of the stack with relaxed ions in our DFT code (408 atoms): 3,777 s on 60 vCPUs (Intel Xeon)."]}